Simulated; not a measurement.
{"material": "amorphous Ge₂₁Si₁₆Te₆₃", "family": "chalcogenide glasses", "design": {"Ge": 21, "As": 0, "Sb": 0, "Si": 16, "Ga": 0, "chalcogens": {"Te": 100}}, "nominal_atomic_percent": {"Ge": 21, "Si": 16, "Te": 63.0}, "method": "One small cell of this glass, which a learned potential quenched from the melt. r²SCAN-D3 in the DFT code relaxed the atoms without spin, in a cell whose volume the potential had set, and HSE06 was run on the result. A gap lies between a cell's highest filled and lowest empty levels at Γ. The gap without tail states leaves about four orbitals per hundred atoms out of each band. The formation energy is from the elements' crystals, with no correction. The quench is many orders of magnitude faster than any real melt's, and the glass has no hydrogen or pores, so a deposited film may be denser or lighter. This composition may crystallise or unmix when it is really melted. In tests r²SCAN-D3 lowered the potential's resting cells by 20 to 75 meV/atom, so the potential's structures are approximate.", "check_against_measurements": "None of these values has been checked against measurements.", "atoms_in_the_cell": {"Ge": 17, "Si": 13, "Te": 51}, "shows_crystalline_order": false, "formation_energy_ev_per_atom": 0.043, "r2scan_gap_ev": 0.349, "r2scan_gap_without_tail_states_ev": 1.003, "hse06_gap_ev": 0.507, "hse06_gap_without_tail_states_ev": 1.33, "relaxation": {"converged": true, "steps": 10, "energy_change_ev": -1.905, "largest_force_left_ev_per_angstrom": 0.057}, "structure_from_the_learned_potential": {"cubic_cell_side_angstrom": 14.121, "positions_angstrom": {"Ge": [[5.608, 7.263, 2.131], [4.029, 11.352, 7.474], [6.412, 3.834, 6.568], [8.616, 11.606, 0.13], [11.304, 7.176, 7.211], [2.251, 10.188, 6.262], [9.65, 13.077, 3.584], [1.623, 5.904, 13.225], [4.753, 1.467, 2.133], [11.399, 12.911, 10.17], [11.907, 5.564, 12.565], [4.927, 9.537, 1.256], [5.875, 8.005, 6.097], [9.325, 5.551, 8.258], [7.843, 13.994, 0.134], [11.144, 11.947, 13.878], [1.591, 5.997, 7.158]], "Si": [[6.829, 6.306, 0.283], [2.631, 9.439, 0.505], [10.297, 11.467, 7.22], [3.454, 3.573, 8.63], [4.321, 0.623, 8.973], [12.546, 3.914, 5.439], [2.678, 12.399, 2.62], [7.471, 8.404, 12.236], [10.642, 0.652, 11.639], [0.087, 9.846, 7.306], [4.73, 3.697, 1.203], [0.076, 6.785, 0.736], [12.84, 5.479, 2.047]], "Te": [[5.2, 13.09, 10.635], [6.235, 10.488, 13.108], [5.822, 6.48, 12.096], [8.454, 10.957, 2.664], [2.125, 1.684, 9.636], [0.057, 4.965, 11.35], [3.26, 11.256, 9.959], [8.164, 0.917, 11.861], [12.409, 11.116, 11.783], [12.521, 8.04, 13.495], [1.091, 11.633, 4.417], [9.065, 13.388, 6.095], [5.834, 2.713, 9.106], [11.725, 8.306, 9.61], [6.4, 10.345, 7.11], [1.258, 8.317, 2.311], [6.636, 6.214, 7.966], [9.778, 4.664, 10.882], [0.258, 4.505, 3.787], [11.141, 7.085, 2.967], [12.799, 12.025, 7.547], [10.288, 4.933, 4.734], [7.381, 7.458, 4.014], [6.519, 1.264, 4.043], [3.304, 7.912, 5.404], [0.38, 8.633, 9.467], [13.195, 8.382, 5.547], [12.23, 13.053, 3.339], [9.148, 11.732, 9.474], [12.256, 10.741, 1.774], [13.122, 4.766, 7.766], [4.327, 13.821, 6.637], [7.223, 3.889, 0.713], [9.106, 3.212, 6.958], [8.533, 8.543, 10.01], [2.532, 8.272, 12.4], [1.882, 11.845, 0.265], [3.248, 3.746, 13.309], [11.542, 2.562, 10.256], [11.666, 3.898, 0.525], [9.679, 9.302, 6.121], [12.484, 1.473, 5.608], [5.245, 14.011, 0.139], [8.824, 1.19, 2.354], [2.4, 0.786, 2.976], [4.93, 11.375, 3.141], [11.668, 0.396, 13.915], [2.896, 3.78, 6.202], [3.974, 5.341, 2.932], [8.981, 7.601, 14.118], [3.016, 5.86, 9.521]]}}, "structure_relaxed_by_dft": {"cubic_cell_side_angstrom": 14.121, "positions_angstrom": {"Ge": [[5.653, 7.333, 2.124], [3.885, 11.444, 7.328], [6.548, 3.969, 6.512], [8.663, 11.537, 0.121], [11.383, 7.193, 7.326], [2.169, 10.214, 6.088], [9.684, 13.021, 3.73], [1.801, 5.777, 13.245], [4.654, 1.534, 2.154], [11.67, 13.378, 10.232], [12.227, 5.436, 12.437], [4.785, 9.558, 1.42], [5.795, 8.154, 6.276], [9.463, 5.54, 8.094], [7.671, 13.891, 0.163], [11.366, 11.949, 13.891], [1.488, 5.968, 7.068]], "Si": [[6.967, 6.331, 0.347], [2.547, 9.407, 0.534], [10.447, 11.395, 7.393], [3.372, 3.564, 8.616], [4.288, 0.615, 8.915], [12.345, 3.725, 5.411], [2.693, 12.358, 2.491], [7.532, 8.33, 12.234], [10.53, 0.663, 11.87], [0.05, 9.697, 7.15], [4.742, 3.802, 1.294], [0.164, 6.604, 0.709], [12.826, 5.262, 1.933]], "Te": [[5.343, 12.974, 10.372], [6.262, 10.39, 13.323], [6.042, 6.309, 12.128], [8.644, 10.867, 2.671], [2.221, 1.707, 9.893], [0.357, 4.935, 11.204], [3.12, 11.417, 9.842], [8.082, 1.181, 12.162], [12.661, 11.429, 11.755], [12.655, 7.844, 13.38], [0.987, 11.458, 4.136], [9.023, 13.213, 6.271], [5.798, 2.725, 8.952], [11.806, 8.475, 9.614], [6.332, 10.644, 6.919], [1.041, 8.334, 2.281], [6.838, 6.277, 8.173], [10.095, 4.897, 10.894], [0.054, 4.095, 3.678], [11.163, 6.882, 2.84], [12.964, 11.916, 7.39], [10.162, 4.894, 4.616], [7.202, 7.239, 4.215], [6.37, 0.954, 4.054], [3.287, 7.938, 5.463], [0.442, 8.57, 9.361], [13.179, 8.077, 5.506], [12.255, 13.468, 3.518], [9.424, 12.146, 9.586], [12.365, 10.931, 1.86], [12.947, 4.703, 7.694], [3.775, 13.955, 6.563], [7.27, 4.001, 1.155], [9.126, 3.132, 7.09], [8.206, 8.927, 9.966], [2.75, 8.163, 12.51], [1.979, 11.814, 0.108], [3.43, 3.672, 13.234], [11.41, 2.488, 10.343], [11.516, 3.843, 0.305], [9.627, 9.297, 6.332], [12.158, 1.281, 5.82], [5.105, 0.158, 0.004], [8.655, 1.031, 2.382], [2.306, 0.712, 2.885], [5.002, 11.508, 3.096], [11.486, 0.432, 0.095], [2.871, 3.674, 6.191], [3.662, 5.676, 2.575], [9.112, 7.602, 14.116], [3.101, 5.896, 9.368]]}}, "run_times": ["a learned potential's quench at 0.5 K/ps in LAMMPS, 4 melts to a run, 4 runs (400 atoms): 4,912 to 5,155 s each on 4 vCPUs (AMD EPYC).", "a learned potential's quench of 6 small cells in LAMMPS (81 atoms): 200 s on 4 vCPUs (AMD EPYC).", "r²SCAN-D3 relaxation, 6 runs (81 atoms): 141 to 255 s each on 16 vCPUs (AMD EPYC).", "r²SCAN-D3 single point, 6 runs (81 atoms): 9 to 23 s each on 16 vCPUs (AMD EPYC, Intel Xeon).", "HSE06 single point, 6 runs (81 atoms): 27 to 50 s each on 16 vCPUs (AMD EPYC, Intel Xeon)."]}